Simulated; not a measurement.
{"material": "amorphous Si₄₉Y₄₂Al₉ oxynitride with 10% N", "family": "silicate, aluminate and oxynitride glasses", "design": {"Al": 9, "Mg": 0, "Sr": 0, "La": 0, "Y": 42, "Sc": 0, "Ta": 0, "Ti": 0, "nitrogen": 10}, "nominal_atomic_percent": {"Si": 18.41, "Y": 15.78, "Al": 3.38, "O": 56.19, "N": 6.24}, "method": "One small cell of this glass, which a learned potential quenched from the melt. r²SCAN in the DFT code relaxed the atoms without spin, in a cell whose volume the potential had set, and HSE06 was run on the result. A gap lies between a cell's highest filled and lowest empty levels at Γ, so tail and defect states count. The formation energy is from the elements' crystals and O₂ and N₂ molecules, with no correction. The quench is many orders of magnitude faster than any real melt's, and the glass has no hydrogen or pores, so a deposited film may be denser or lighter. This composition may crystallise, unmix or lose nitrogen when it is really melted.", "check_against_measurements": "None of these values has been checked against measurements.", "atoms_in_the_cell": {"Al": 3, "N": 5, "O": 43, "Si": 14, "Y": 12}, "shows_crystalline_order": false, "formation_energy_ev_per_atom": -3.107, "r2scan_gap_ev": 3.983, "hse06_gap_ev": 4.919, "relaxation": {"converged": true, "steps": 7, "energy_change_ev": -0.124, "largest_force_left_ev_per_angstrom": 0.045}, "structure_from_the_learned_potential": {"cubic_cell_side_angstrom": 10.074, "positions_angstrom": {"Al": [[6.477, 9.658, 6.589], [0.538, 0.71, 3.169], [5.986, 9.092, 0.443]], "N": [[5.944, 6.95, 4.304], [0.711, 1.499, 1.384], [8.149, 2.519, 5.2], [3.175, 6.842, 2.984], [8.819, 0.404, 3.231]], "O": [[0.992, 7.273, 4.392], [1.759, 9.5, 3.137], [6.567, 1.881, 3.206], [7.748, 9.917, 0.077], [3.709, 5.996, 5.644], [4.237, 6.401, 8.315], [7.853, 0.186, 7.434], [5.309, 2.964, 6.665], [3.969, 1.465, 1.505], [9.034, 4.735, 8.442], [0.068, 2.842, 6.98], [2.461, 0.673, 9.417], [1.729, 8.729, 6.827], [5.173, 0.312, 9.564], [9.484, 3.786, 1.436], [4.529, 5.886, 0.763], [2.211, 6.909, 0.374], [0.767, 9.015, 0.626], [6.737, 3.862, 1.564], [2.935, 2.172, 6.871], [0.72, 1.605, 4.798], [6.311, 4.961, 9.016], [1.994, 4.009, 1.809], [7.956, 2.201, 9.196], [4.158, 1.6, 4.586], [8.359, 7.474, 5.543], [0.103, 4.287, 4.675], [6.408, 9.299, 2.156], [8.29, 5.915, 2.91], [4.063, 2.886, 9.468], [9.833, 6.625, 1.072], [7.004, 5.269, 6.097], [6.391, 7.445, 9.867], [4.778, 4.675, 3.537], [6.147, 7.928, 6.828], [4.228, 8.536, 1.107], [0.139, 7.406, 8.671], [1.036, 3.334, 9.429], [4.846, 0.255, 6.783], [6.822, 9.972, 4.893], [1.464, 5.038, 7.414], [10.032, 0.593, 8.882], [3.548, 8.713, 4.71]], "Si": [[9.812, 2.858, 5.294], [8.336, 0.637, 8.882], [4.354, 1.717, 6.158], [4.418, 6.158, 4.16], [3.958, 1.306, 9.93], [3.521, 7.121, 1.317], [6.843, 6.85, 5.758], [2.282, 8.132, 3.847], [0.869, 3.161, 1.0], [5.403, 6.234, 9.42], [0.381, 4.055, 8.116], [0.697, 7.485, 0.077], [1.017, 0.427, 0.113], [7.668, 1.17, 4.225]], "Y": [[0.289, 6.987, 6.596], [6.999, 4.372, 3.821], [0.509, 5.519, 2.917], [4.639, 0.096, 3.162], [7.818, 8.18, 3.356], [8.076, 5.313, 0.516], [3.636, 4.327, 7.487], [4.383, 3.677, 1.599], [3.813, 8.005, 6.77], [1.345, 0.76, 6.982], [7.299, 3.542, 7.458], [7.908, 1.842, 1.421]]}}, "structure_relaxed_by_dft": {"cubic_cell_side_angstrom": 10.074, "positions_angstrom": {"Al": [[6.51, 9.642, 6.568], [0.531, 0.712, 3.164], [5.988, 9.077, 0.437]], "N": [[5.997, 6.881, 4.256], [0.736, 1.488, 1.382], [8.116, 2.536, 5.201], [3.179, 6.854, 2.972], [8.81, 0.445, 3.222]], "O": [[1.014, 7.266, 4.4], [1.751, 9.503, 3.177], [6.537, 1.872, 3.202], [7.773, 9.89, 0.058], [3.726, 6.058, 5.647], [4.236, 6.398, 8.316], [7.902, 0.15, 7.409], [5.296, 2.959, 6.689], [3.991, 1.482, 1.517], [9.04, 4.754, 8.474], [0.025, 2.857, 6.987], [2.491, 0.655, 9.422], [1.703, 8.753, 6.768], [5.201, 0.34, 9.577], [9.449, 3.738, 1.445], [4.541, 5.884, 0.769], [2.228, 6.905, 0.355], [0.795, 9.006, 0.622], [6.689, 3.87, 1.582], [2.939, 2.134, 6.905], [0.69, 1.638, 4.798], [6.297, 4.938, 9.041], [1.949, 4.019, 1.805], [7.971, 2.17, 9.165], [4.148, 1.593, 4.621], [8.363, 7.493, 5.515], [0.052, 4.329, 4.706], [6.415, 9.287, 2.142], [8.289, 5.921, 2.856], [4.043, 2.891, 9.479], [9.853, 6.642, 1.067], [7.038, 5.292, 6.139], [6.396, 7.43, 9.845], [4.73, 4.663, 3.574], [6.133, 7.923, 6.787], [4.244, 8.533, 1.073], [0.185, 7.406, 8.647], [1.027, 3.325, 9.432], [4.875, 0.24, 6.796], [6.797, 9.988, 4.874], [1.463, 5.023, 7.431], [10.057, 0.576, 8.87], [3.573, 8.701, 4.71]], "Si": [[9.776, 2.883, 5.303], [8.356, 0.617, 8.866], [4.358, 1.702, 6.184], [4.416, 6.173, 4.147], [3.97, 1.314, 9.949], [3.53, 7.125, 1.305], [6.858, 6.851, 5.738], [2.297, 8.133, 3.86], [0.841, 3.152, 0.999], [5.4, 6.223, 9.418], [0.37, 4.055, 8.131], [0.722, 7.477, 0.059], [1.043, 0.418, 0.11], [7.646, 1.19, 4.222]], "Y": [[0.284, 6.992, 6.573], [6.972, 4.42, 3.816], [0.505, 5.516, 2.933], [4.67, 0.11, 3.187], [7.833, 8.189, 3.318], [8.068, 5.31, 0.557], [3.636, 4.301, 7.541], [4.364, 3.693, 1.632], [3.808, 8.038, 6.788], [1.297, 0.769, 6.953], [7.304, 3.56, 7.471], [7.863, 1.795, 1.419]]}}, "run_times": ["a learned potential's quench at 7 K/ps in LAMMPS, 4 melts to a run, 4 runs (399 to 402 atoms): 3,704 to 3,891 s each on 4 vCPUs (AMD EPYC).", "a learned potential's quench of 6 small cells in LAMMPS (80 atoms): 207 s on 4 vCPUs (AMD EPYC).", "r²SCAN relaxation, 6 runs (77 to 80 atoms): 37 to 94 s each on 16 vCPUs (Intel Xeon).", "r²SCAN single point, 6 runs (77 to 80 atoms): 8 to 13 s each on 16 vCPUs (Intel Xeon).", "HSE06 single point, 6 runs (77 to 80 atoms): 20 to 43 s each on 16 vCPUs (Intel Xeon)."]}